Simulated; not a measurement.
{"material": "C2/c Ta₂O₅(110) on Pnma Na₂S₅(001)", "family": "junctions of semiconductors and insulators", "design": {"substrate": "Na2S5", "film": "Ta2O5", "fit": 1}, "method": "One abrupt interface between two stoichiometric slabs in vacuum, at 0 K, with the film strained to the substrate. Indices are on the axes of each space group's standard setting. Each crystal was relaxed beforehand in r²SCAN+rVV10 in VASP. The learned potential PET-MAD ranked its faces and endings, and with D3 chose the arrangement, and but for magnetic metals and some other magnets set the film's thinning and inner displacements and each slab's far face, which DFT holds as they are. r²SCAN+rVV10 in our DFT code (PAW, 480 eV, dipole correction) relaxed up to 6 Å on each side of the interface, and the same atoms of each slab alone, for up to three pairs of endings. The values are those of the pair with the highest work of separation less the cost of its two cuts, which is the potential's less what the bare slabs gain in DFT. Band edges are those of the unstrained bulk crystals in HSE06, plus any spin–orbit shift from r²SCAN in VASP, lined up by the atoms' potentials in each slab's middle, and followed to the interface along any field there.", "check_against_measurements": {"summary": "The valence offsets were compared with published measurements on 103 pairs, whatever face was measured, and the conduction offsets on 40, many of them derived from measured gaps. They were 0.91 and 0.93 eV off (root mean square). Half of the valence offsets were within 0.38 eV, but 19 missed by over 1 eV, and the worst by 3.9 eV. Sorted afterwards, those with a face that is said to be made neutral by a partly filled plane, or with a warning of a field, did no better than predicting no change, and those with a gap of over 6 eV were about 1.2 eV off. The work and the dipole are unchecked. About a fifth of the library was added after this comparison: most of its magnets, ordered alloys and semimetals, every crystal of over 24 atoms, and those with Pr, Nd or a noble gas.", "properties": {"valence offset": {"bar": "missed, with a mean error in a change of 0.92 eV, against a bar of 0.35 and 1.76 for predicting no change", "least_change_taken_as_resolved": "0.95 eV"}, "conduction offset": {"bar": "missed, with a mean error in a change of 0.70 eV, against a bar of 0.35 and 1.42 for predicting no change", "least_change_taken_as_resolved": "0.95 eV"}}}, "known_limit": "Our DFT code often warns that a k-mesh, which is shifted off Γ, lacks the crystal's symmetry. For 107 bulk crystals with that warning, the HSE06 gaps were within 0.1 eV of VASP's. Its effect on the slabs is untested.", "warnings": ["Only those faces of Na₂S₅ that have small cells were tried, so it may have one of lower energy.", "This is the B form of Ta₂O₅, which is made under pressure, and not the form of usual films.", "Nothing tests how far the two crystals would react in time, or whether this interface could be grown. Other faces, endings or oxygen contents can give very different values."], "caution": "Some of these results are doubtful; see the notes after them.", "substrate": {"formula": "Na2S5", "space_group": "Pnma", "lattice_lengths_A": [7.573, 14.385, 5.74], "face": "(001)", "cells_in_the_ending": 1, "outer_planes_before_relaxing": "S, NaS₂ at 0.5 Å, S₂ at 0.9 Å, Na₂ at 1.6 Å (the cut goes through a plane of NaS₂, and leaves it partly filled, with S)", "on_the_relaxed_bare_face": "each element's outermost atom lies at a depth of 0.0 Å for S and 0.6 Å for Na", "hse06_gap_eV": 2.78, "r2scan_rvv10_gap_without_spin_orbit_coupling_eV": 1.96, "spin_orbit_coupling_included": false, "bare_ionisation_energy_eV": 5.51, "bare_electron_affinity_eV": 2.73}, "film": {"formula": "Ta2O5", "space_group": "C2/c", "lattice_lengths_A": [12.798, 4.838, 5.511], "face": "(110)", "cells_in_the_ending": 1, "outer_planes_before_relaxing": "TaO₂, O₂ at 1.0 Å, TaO at 1.4 Å, TaO at 2.2 Å", "on_the_relaxed_bare_face": "each element's outermost atom lies at a depth of 0.0 Å for O and 0.6 Å for Ta", "note": "The lattice lengths are the unstrained crystal's, and the bare levels the strained film's.", "hse06_gap_eV": 4.69, "r2scan_rvv10_gap_without_spin_orbit_coupling_eV": 3.68, "spin_orbit_coupling_included": true, "bare_ionisation_energy_eV": 7.53, "bare_electron_affinity_eV": 2.84}, "fit": "3 cells of Ta₂O₅(110) on 1 of Na₂S₅(001), with [1-12] along [100], in 108.9 Å² and 266 atoms; the film is strained by +2.3% and −3.2% in the plane and +0.2% along its normal", "values": {"valence_offset_eV": -1.63, "conduction_offset_eV": 0.28, "work_of_separation_J_per_m2": 0.73, "shortest_distance_across_A": 2.31, "interface_dipole_eV": 0.39, "alignment": "straddling (type I), with the lower conduction edge in Na₂S₅ and the higher valence edge in Na₂S₅"}, "standard_errors": {"valence_offset_eV": 0.01, "conduction_offset_eV": 0.01, "interface_dipole_eV": 0.32}, "definitions": {"valence_offset_eV": "The film's valence edge less the substrate's.", "conduction_offset_eV": "The film's conduction edge less the substrate's.", "work_of_separation_J_per_m2": "The energy to part the interface into two relaxed slabs, with the film still strained.", "shortest_distance_across_A": "The shortest distance between an atom of the substrate and one of the film.", "interface_dipole_eV": "How far joining raises the film's levels against the substrate's, from where a common vacuum level puts them.", "standard_errors": "Rough allowances for tied endings, a field in a slab, charge in r²SCAN's bands or a semimetal's gap on the k-mesh. They aren't statistical, and leave out the method's own error."}, "search": ["the learned potential PET-MAD, with D3's dispersion, relaxed 64 placings of 3 pairs of endings, and has a work of separation of 0.70 J/m² for this one", "Na₂S₅ ends, before relaxing and in one cell of its face, in S, NaS₂ at 0.5 Å, S₂ at 0.9 Å, Na₂ at 1.6 Å (the cut goes through a plane of NaS₂, and leaves it partly filled, with S)", "Ta₂O₅ ends, before relaxing and in one cell of its face, in TaO₂, O₂ at 1.0 Å, TaO at 1.4 Å, TaO at 2.2 Å"], "other_endings": ["in the same DFT with Na₂S₅ ending in NaS, S₂ at 0.7 Å, S₂ at 1.1 Å, Na₂ at 1.7 Å (the cut goes through a plane of NaS₂, and leaves it partly filled, with NaS), which ranks 0.01 J/m² behind: valence offset −1.65 eV, conduction offset +0.26 eV, dipole +1.03 eV and work of separation 0.73 J/m², with a bare ionisation energy of 4.85 eV for Na₂S₅ and O–Na nearest across (its joined cell's furthest atom, of Na, moved 1.61 Å; less sure, for a rearranged joined cell and the start of a reaction or of mixing)", "in the same DFT with Na₂S₅ ending in S, S₂ at 0.9 Å, Na at 1.6 Å, NaS₂ at 2.6 Å (the cut goes through a plane of NaS₂, and leaves it partly filled, with S), which ranks 0.31 J/m² behind: valence offset −1.85 eV, conduction offset +0.05 eV, dipole +0.19 eV and work of separation 0.42 J/m², with a bare ionisation energy of 5.48 eV for Na₂S₅ and O–Na nearest across (its joined cell's furthest atom, of Na, moved 1.53 Å; less sure, for a rearranged joined cell)", "another pair of endings ties with the first, in this ranking or in the potential's alone, so its values could have come first"], "bonding": "shortest distance across 2.31 Å (O–Na, the film's atom first); contacts within 1.17 times their covalent radii and 0.7 Å of both atoms' shortest: O–Na 5.5 per nm² at 2.31–2.60 Å, Ta–S 4.6 per nm² at 2.62–2.87 Å", "structure": {"cell_A": [[7.573, 0.0, 0.0], [0.0, 14.385, 0.0], [0.0, 0.0, 51.84]], "symbols": "S Na S S S S Na Na S S S S Na S S Na S S S S Na Na S S S S Na S S Na S S S S Na Na S S S S Na S S Na S S S S Na Na S S S S Na S S Na S S S S Na Na S S S S Na S S Na S S S S Na Na S S S S Na S S Na S S S S Na Na S S S S Na S O Ta O O O Ta O O Ta O O O Ta O O Ta O O O Ta O O Ta O O O Ta O O Ta O O O Ta O O Ta O O O Ta O O Ta O O O Ta O O Ta O O O Ta O O Ta O O O Ta O O Ta O O O Ta O O Ta O O O Ta O O Ta O O O Ta O O Ta O O O Ta O O Ta O O O Ta O O Ta O O O Ta O O Ta O O O Ta O O Ta O O O Ta O O Ta O O O Ta O O Ta O O O Ta O O Ta O O O Ta O O Ta O O O Ta O O Ta O O O Ta O O Ta O O O Ta O O Ta O O O Ta O", "substrate_atoms": 98, "positions_from_the_learned_potential_A": [[5.46, 10.8, 6.57], [0.87, 3.61, 7.24], [2.09, 5.98, 7.14], [2.06, 1.23, 7.13], [4.52, 9.11, 7.3], [4.54, 12.5, 7.29], [0.0, 14.29, 8.38], [0.0, 7.29, 8.38], [3.39, 5.33, 8.59], [3.35, 1.85, 8.59], [5.36, 8.68, 9.15], [5.37, 12.89, 9.16], [7.22, 10.79, 9.35], [6.42, 3.59, 9.39], [2.67, 3.6, 9.52], [3.52, 10.79, 9.68], [1.61, 8.72, 10.06], [1.62, 12.85, 10.05], [7.21, 5.27, 10.34], [7.21, 1.92, 10.35], [3.78, 0.03, 10.96], [3.78, 7.15, 10.96], [0.35, 9.1, 11.64], [0.36, 12.48, 11.64], [6.01, 5.7, 11.96], [6.01, 1.49, 11.96], [4.1, 3.6, 12.13], [4.87, 10.79, 12.3], [1.08, 10.79, 12.58], [0.39, 3.6, 12.7], [2.25, 5.73, 12.93], [2.25, 1.47, 12.93], [4.1, 9.11, 13.23], [4.1, 12.47, 13.23], [0.0, 0.0, 13.88], [0.0, 7.19, 13.88], [3.48, 5.28, 14.52], [3.48, 1.92, 14.52], [5.33, 8.66, 14.83], [5.33, 12.92, 14.83], [7.18, 10.79, 15.05], [6.49, 3.6, 15.17], [2.71, 3.6, 15.45], [3.39, 10.79, 15.57], [1.54, 8.66, 15.8], [1.54, 12.92, 15.8], [7.26, 5.28, 16.1], [7.26, 1.92, 16.1], [3.79, 0.0, 16.75], [3.79, 7.19, 16.75], [0.31, 9.11, 17.39], [0.31, 12.47, 17.39], [6.03, 5.73, 17.7], [6.03, 1.47, 17.7], [4.18, 3.6, 17.92], [4.87, 10.79, 18.04], [1.08, 10.79, 18.32], [0.39, 3.6, 18.44], [2.25, 5.73, 18.67], [2.25, 1.47, 18.67], [4.1, 9.11, 18.97], [4.1, 12.47, 18.97], [0.0, 0.0, 19.62], [0.0, 7.19, 19.62], [3.48, 5.28, 20.26], [3.48, 1.92, 20.26], [5.33, 8.66, 20.57], [5.33, 12.92, 20.57], [7.18, 10.79, 20.79], [6.49, 3.6, 20.91], [2.67, 3.6, 21.17], [3.37, 10.77, 21.32], [1.56, 8.6, 21.54], [1.54, 12.89, 21.52], [7.25, 5.3, 21.83], [7.24, 1.91, 21.85], [3.78, 14.26, 22.53], [3.88, 7.29, 22.54], [0.5, 9.01, 23.27], [0.41, 12.38, 23.17], [6.1, 5.77, 23.48], [5.94, 1.47, 23.4], [4.27, 3.59, 23.42], [4.92, 10.72, 23.79], [1.3, 10.73, 24.07], [0.29, 3.68, 24.2], [2.25, 5.89, 24.37], [2.14, 1.48, 24.29], [4.12, 9.16, 24.89], [4.8, 12.34, 25.04], [7.45, 0.07, 25.12], [0.49, 7.27, 26.09], [3.43, 4.89, 25.68], [2.75, 1.74, 26.23], [5.59, 8.6, 26.21], [6.46, 12.21, 26.24], [2.0, 10.59, 27.81], [2.08, 3.64, 26.69], [5.72, 5.09, 45.27], [1.96, 8.53, 44.67], [3.54, 7.58, 45.14], [2.77, 5.2, 44.22], [0.97, 7.13, 44.13], [4.52, 6.07, 44.06], [2.6, 9.47, 43.25], [5.79, 7.17, 43.21], [1.65, 5.69, 42.76], [4.83, 4.64, 42.71], [3.25, 6.85, 42.36], [4.78, 9.06, 41.63], [6.68, 8.03, 41.67], [0.55, 6.84, 41.57], [2.13, 8.97, 40.63], [3.57, 7.68, 40.58], [5.45, 6.72, 40.54], [4.4, 4.2, 39.84], [2.82, 6.33, 39.6], [1.12, 9.98, 39.41], [4.27, 8.62, 39.05], [2.44, 11.02, 38.64], [3.07, 4.86, 38.29], [1.37, 8.52, 38.09], [4.84, 5.85, 37.85], [6.31, 8.13, 37.18], [0.62, 7.16, 37.08], [2.07, 5.88, 37.02], [3.65, 8.06, 36.15], [5.09, 6.78, 36.1], [1.93, 10.61, 36.0], [0.87, 8.09, 35.33], [4.35, 5.42, 35.08], [2.64, 9.08, 34.89], [5.8, 7.71, 34.53], [3.97, 10.12, 34.13], [4.6, 3.96, 33.77], [2.89, 7.62, 33.58], [1.32, 9.75, 33.34], [0.25, 7.22, 32.64], [2.16, 6.27, 32.59], [3.6, 4.98, 32.53], [5.15, 7.14, 31.56], [1.54, 10.72, 31.56], [3.48, 9.7, 31.5], [2.46, 7.12, 30.81], [0.84, 9.3, 30.58], [4.09, 8.29, 30.33], [2.34, 11.58, 29.98], [5.56, 9.25, 29.59], [1.12, 7.9, 29.23], [4.6, 6.77, 28.97], [2.87, 8.79, 28.95], [1.98, 6.47, 28.0], [3.6, 5.44, 28.3], [5.1, 4.08, 27.94], [0.67, 9.88, 45.27], [4.49, 13.32, 44.67], [6.06, 12.37, 45.14], [5.29, 10.0, 44.22], [3.49, 11.93, 44.13], [7.05, 10.87, 44.06], [5.12, 14.26, 43.25], [0.75, 11.97, 43.21], [4.18, 10.49, 42.76], [7.35, 9.44, 42.71], [5.77, 11.65, 42.36], [7.3, 13.85, 41.63], [1.63, 12.82, 41.67], [3.07, 11.64, 41.57], [4.66, 13.77, 40.63], [6.09, 12.48, 40.58], [0.4, 11.52, 40.54], [6.92, 8.99, 39.84], [5.35, 11.12, 39.6], [3.64, 0.39, 39.41], [6.8, 13.41, 39.05], [4.97, 1.43, 38.64], [5.6, 9.66, 38.29], [3.89, 13.31, 38.09], [7.37, 10.65, 37.85], [1.27, 12.93, 37.18], [3.15, 11.95, 37.08], [4.59, 10.68, 37.02], [6.17, 12.85, 36.15], [0.04, 11.58, 36.1], [4.45, 1.01, 36.0], [3.4, 12.89, 35.33], [6.87, 10.22, 35.08], [5.17, 13.87, 34.89], [0.75, 12.51, 34.53], [6.49, 0.53, 34.13], [7.12, 8.76, 33.77], [5.42, 12.41, 33.58], [3.84, 0.16, 33.34], [2.78, 12.01, 32.65], [4.69, 11.05, 32.6], [6.11, 9.75, 32.52], [0.09, 11.9, 31.59], [4.11, 1.16, 31.55], [5.99, 0.08, 31.52], [4.94, 11.92, 30.83], [3.33, 14.14, 30.56], [6.57, 13.01, 30.37], [4.96, 1.96, 29.97], [0.52, 14.06, 29.81], [3.65, 12.76, 29.23], [7.12, 11.54, 28.94], [5.39, 13.56, 28.96], [4.36, 11.21, 28.12], [6.04, 10.31, 28.11], [0.18, 8.92, 27.92], [3.19, 0.29, 45.27], [7.01, 3.73, 44.67], [1.01, 2.78, 45.14], [0.24, 0.41, 44.22], [6.02, 2.34, 44.13], [2.0, 1.28, 44.06], [0.07, 4.67, 43.25], [3.27, 2.38, 43.21], [6.7, 0.9, 42.76], [2.3, 14.23, 42.71], [0.72, 2.06, 42.36], [2.26, 4.26, 41.63], [4.15, 3.23, 41.67], [5.6, 2.05, 41.57], [7.18, 4.18, 40.63], [1.04, 2.89, 40.58], [2.93, 1.93, 40.54], [1.87, 13.79, 39.84], [0.3, 1.53, 39.6], [6.17, 5.18, 39.41], [1.75, 3.82, 39.05], [7.49, 6.23, 38.64], [0.55, 0.07, 38.29], [6.42, 3.72, 38.09], [2.32, 1.06, 37.85], [3.79, 3.34, 37.18], [5.67, 2.36, 37.08], [7.12, 1.09, 37.02], [1.12, 3.26, 36.15], [2.57, 1.99, 36.1], [6.97, 5.81, 36.0], [5.92, 3.3, 35.33], [1.83, 0.63, 35.08], [0.12, 4.28, 34.89], [3.27, 2.92, 34.53], [1.45, 5.32, 34.13], [2.07, 13.55, 33.77], [0.37, 2.82, 33.58], [6.37, 4.95, 33.34], [5.33, 2.43, 32.65], [7.22, 1.45, 32.6], [1.08, 0.18, 32.52], [2.69, 2.38, 31.65], [6.57, 5.92, 31.55], [0.92, 4.91, 31.55], [7.53, 2.29, 30.82], [5.91, 4.49, 30.53], [1.55, 3.47, 30.46], [7.4, 6.75, 29.98], [3.04, 4.5, 29.77], [6.21, 3.13, 29.16], [2.21, 1.97, 29.15], [0.4, 3.95, 28.98], [7.24, 1.6, 27.92], [1.22, 0.66, 28.44], [2.46, 13.58, 27.92]], "relaxed_positions_A": [[5.46, 10.8, 6.57], [0.87, 3.61, 7.24], [2.09, 5.98, 7.14], [2.06, 1.23, 7.13], [4.52, 9.11, 7.3], [4.54, 12.5, 7.29], [0.0, 14.29, 8.38], [0.0, 7.29, 8.38], [3.39, 5.33, 8.59], [3.35, 1.85, 8.59], [5.36, 8.68, 9.15], [5.37, 12.89, 9.16], [7.22, 10.79, 9.35], [6.42, 3.59, 9.39], [2.67, 3.6, 9.52], [3.52, 10.79, 9.68], [1.61, 8.72, 10.06], [1.62, 12.85, 10.05], [7.21, 5.27, 10.34], [7.21, 1.92, 10.35], [3.78, 0.03, 10.96], [3.78, 7.15, 10.96], [0.35, 9.1, 11.64], [0.36, 12.48, 11.64], [6.01, 5.7, 11.96], [6.01, 1.49, 11.96], [4.1, 3.6, 12.13], [4.87, 10.79, 12.3], [1.08, 10.79, 12.58], [0.39, 3.6, 12.7], [2.25, 5.73, 12.93], [2.25, 1.47, 12.93], [4.1, 9.11, 13.23], [4.1, 12.47, 13.23], [0.0, 0.0, 13.88], [0.0, 7.19, 13.88], [3.48, 5.28, 14.52], [3.48, 1.92, 14.52], [5.33, 8.66, 14.83], [5.33, 12.92, 14.83], [7.18, 10.79, 15.05], [6.49, 3.6, 15.17], [2.71, 3.6, 15.45], [3.39, 10.79, 15.57], [1.54, 8.66, 15.8], [1.54, 12.92, 15.8], [7.26, 5.28, 16.1], [7.26, 1.92, 16.1], [3.79, 0.0, 16.75], [3.79, 7.19, 16.75], [0.31, 9.11, 17.39], [0.31, 12.47, 17.39], [6.03, 5.73, 17.7], [6.03, 1.47, 17.7], [4.18, 3.6, 17.92], [4.87, 10.79, 18.04], [1.08, 10.79, 18.32], [0.39, 3.6, 18.44], [2.25, 5.73, 18.67], [2.25, 1.47, 18.67], [4.1, 9.11, 18.97], [4.1, 12.47, 18.97], [0.0, 0.0, 19.62], [0.0, 7.19, 19.62], [3.48, 5.28, 20.26], [3.48, 1.92, 20.26], [5.33, 8.66, 20.57], [5.33, 12.92, 20.57], [7.18, 10.79, 20.79], [6.49, 3.6, 20.91], [2.67, 3.6, 21.17], [3.36, 10.76, 21.35], [1.56, 8.59, 21.53], [1.56, 12.9, 21.49], [7.27, 5.29, 21.83], [7.26, 1.92, 21.86], [3.8, 14.23, 22.55], [3.88, 7.3, 22.53], [0.5, 9.03, 23.26], [0.41, 12.38, 23.14], [6.1, 5.76, 23.47], [5.95, 1.48, 23.39], [4.26, 3.59, 23.42], [4.96, 10.73, 23.78], [1.31, 10.74, 24.05], [0.32, 3.7, 24.23], [2.27, 5.91, 24.37], [2.17, 1.48, 24.29], [4.11, 9.2, 24.89], [4.88, 12.34, 25.06], [7.47, 0.05, 25.1], [0.58, 7.43, 26.02], [3.44, 4.91, 25.68], [2.73, 1.73, 26.26], [5.56, 8.59, 26.22], [6.54, 12.19, 26.26], [1.97, 10.61, 27.84], [2.07, 3.64, 26.7], [5.7, 5.08, 45.29], [1.95, 8.52, 44.68], [3.52, 7.57, 45.16], [2.75, 5.19, 44.23], [0.96, 7.13, 44.15], [4.51, 6.06, 44.08], [2.58, 9.46, 43.26], [5.78, 7.16, 43.22], [1.64, 5.68, 42.77], [4.81, 4.63, 42.72], [3.23, 6.84, 42.38], [4.77, 9.05, 41.65], [6.66, 8.02, 41.68], [0.53, 6.84, 41.59], [2.12, 8.96, 40.65], [3.55, 7.67, 40.59], [5.44, 6.71, 40.56], [4.38, 4.19, 39.86], [2.81, 6.32, 39.62], [1.1, 9.97, 39.42], [4.26, 8.61, 39.06], [2.43, 11.01, 38.66], [3.06, 4.86, 38.3], [1.35, 8.51, 38.11], [4.83, 5.85, 37.87], [6.3, 8.12, 37.2], [0.61, 7.15, 37.09], [2.05, 5.87, 37.04], [3.63, 8.05, 36.17], [5.08, 6.77, 36.11], [1.91, 10.6, 36.01], [0.86, 8.08, 35.34], [4.34, 5.42, 35.1], [2.63, 9.07, 34.91], [5.78, 7.71, 34.55], [3.96, 10.11, 34.14], [4.58, 3.95, 33.78], [2.88, 7.61, 33.59], [1.3, 9.74, 33.35], [0.24, 7.22, 32.66], [2.15, 6.26, 32.59], [3.59, 4.97, 32.53], [5.14, 7.14, 31.58], [1.53, 10.72, 31.57], [3.47, 9.69, 31.52], [2.44, 7.12, 30.82], [0.84, 9.3, 30.58], [4.08, 8.28, 30.35], [2.34, 11.58, 30.0], [5.55, 9.25, 29.6], [1.11, 7.89, 29.24], [4.58, 6.77, 28.99], [2.86, 8.79, 28.95], [1.98, 6.48, 28.0], [3.59, 5.44, 28.32], [5.07, 4.07, 27.95], [0.66, 9.88, 45.29], [4.47, 13.31, 44.68], [6.05, 12.37, 45.16], [5.28, 9.99, 44.23], [3.48, 11.92, 44.15], [7.03, 10.86, 44.08], [5.11, 14.25, 43.26], [0.73, 11.96, 43.22], [4.16, 10.48, 42.77], [7.34, 9.43, 42.72], [5.76, 11.64, 42.38], [7.29, 13.84, 41.65], [1.61, 12.81, 41.68], [3.06, 11.63, 41.59], [4.64, 13.76, 40.65], [6.08, 12.47, 40.59], [0.39, 11.51, 40.56], [6.91, 8.99, 39.86], [5.33, 11.11, 39.62], [3.63, 0.38, 39.42], [6.78, 13.4, 39.06], [4.95, 1.42, 38.66], [5.58, 9.65, 38.3], [3.88, 13.31, 38.11], [7.35, 10.64, 37.87], [1.25, 12.92, 37.2], [3.13, 11.95, 37.09], [4.58, 10.67, 37.04], [6.16, 12.85, 36.17], [0.03, 11.57, 36.11], [4.44, 1.01, 36.01], [3.38, 12.88, 35.34], [6.86, 10.21, 35.1], [5.15, 13.86, 34.91], [0.74, 12.5, 34.55], [6.48, 0.52, 34.14], [7.11, 8.75, 33.78], [5.4, 12.4, 33.59], [3.83, 0.15, 33.35], [2.78, 12.01, 32.67], [4.68, 11.04, 32.6], [6.1, 9.75, 32.52], [0.07, 11.9, 31.61], [4.1, 1.16, 31.57], [5.98, 0.08, 31.54], [4.93, 11.92, 30.84], [3.33, 14.15, 30.56], [6.56, 13.01, 30.38], [4.94, 1.97, 30.0], [0.51, 14.05, 29.82], [3.64, 12.76, 29.24], [7.11, 11.52, 28.98], [5.39, 13.56, 28.97], [4.36, 11.21, 28.12], [6.03, 10.3, 28.13], [0.17, 8.93, 27.93], [3.18, 0.29, 45.29], [7.0, 3.72, 44.68], [1.0, 2.78, 45.16], [0.23, 0.4, 44.23], [6.0, 2.33, 44.15], [1.99, 1.27, 44.08], [0.06, 4.66, 43.26], [3.26, 2.37, 43.22], [6.69, 0.89, 42.77], [2.29, 14.22, 42.72], [0.71, 2.05, 42.38], [2.24, 4.25, 41.65], [4.14, 3.22, 41.68], [5.58, 2.04, 41.59], [7.17, 4.17, 40.65], [1.03, 2.88, 40.59], [2.91, 1.92, 40.56], [1.86, 13.78, 39.86], [0.29, 1.52, 39.62], [6.15, 5.17, 39.42], [1.73, 3.81, 39.06], [7.48, 6.22, 38.66], [0.53, 0.06, 38.3], [6.4, 3.72, 38.11], [2.3, 1.05, 37.87], [3.78, 3.33, 37.2], [5.66, 2.35, 37.09], [7.1, 1.08, 37.04], [1.11, 3.26, 36.17], [2.55, 1.98, 36.11], [6.96, 5.8, 36.01], [5.91, 3.29, 35.34], [1.81, 0.62, 35.1], [0.11, 4.27, 34.91], [3.26, 2.91, 34.55], [1.43, 5.32, 34.14], [2.06, 13.54, 33.78], [0.35, 2.81, 33.59], [6.35, 4.94, 33.35], [5.32, 2.42, 32.67], [7.21, 1.44, 32.6], [1.07, 0.17, 32.53], [2.67, 2.37, 31.66], [6.56, 5.92, 31.57], [0.91, 4.9, 31.57], [7.51, 2.29, 30.84], [5.91, 4.49, 30.54], [1.52, 3.47, 30.47], [7.39, 6.76, 30.01], [3.01, 4.5, 29.78], [6.19, 3.12, 29.16], [2.17, 1.96, 29.15], [0.39, 3.95, 28.99], [7.2, 1.62, 27.95], [1.18, 0.66, 28.44], [2.45, 13.57, 27.93]], "largest_force_eV_per_A": 0.06}, "notes_on_the_results": {"warnings": ["Na₂S₅'s bare levels, and so the dipole, are those of its partly filled plane, and may be far from a real surface's. So may the line-up, where the crystals hardly bond.", "The joined cell has rearranged, moving an atom of Na in Na₂S₅ by 2.7 Å, and another search could end elsewhere.", "The crystals have begun to react or mix, and the values include that. These atoms have lost at least half of their shortest bonds to their own crystal, and are bonded to the other: 1 Na of Na₂S₅ (from S to O)."]}, "run_times": ["structure search with the learned potential PET-MAD and D3 (266 atoms): 728 s on 16 vCPUs (Intel Xeon).", "r²SCAN+rVV10 potentials and edges of a bulk crystal in our DFT code, 2 runs (14 to 28 atoms): 9 to 12 s each on 16 vCPUs (AMD EPYC, Intel Xeon).", "HSE06 band edges of a bulk crystal in our DFT code (28 atoms): 9 s on 60 vCPUs (AMD EPYC).", "HSE06 band edges of a bulk crystal in our DFT code (14 atoms): 10 s on 16 vCPUs (AMD EPYC).", "r²SCAN+rVV10 relaxation of a slab in our DFT code, 7 runs (98 to 266 atoms): 65 to 950 s each on 16 vCPUs (Intel Xeon).", "r²SCAN+rVV10 single point of a slab in our DFT code, 3 runs (266 atoms): 208 to 288 s each on 60 vCPUs (AMD EPYC, Intel Xeon).", "r²SCAN+rVV10 single point of a slab in our DFT code, 4 runs (98 to 168 atoms): 55 to 90 s each on 16 vCPUs (AMD EPYC, Intel Xeon)."]}